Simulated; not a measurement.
{"subject": "Diffusion of the Al interstitial along the Σ5 (310)[001] symmetric tilt boundary of CuAl2 (θ phase)", "series": ["Interstitials diffusing along the Σ5 (310)[001] symmetric tilt boundary of CuAl2 (θ phase), in which the moving element changes", "Diffusion of the Al interstitial along grain boundaries of CuAl2 (θ phase), in which the boundary changes"], "method": "Plane-wave PAW r²SCAN, at a cutoff of 450 eV, with no spin–orbit coupling, zero-point energy, tunnelling or entropy. The periodic cell has 168 sites and one defect, 9.6 Å from its images. Its size is fixed, as are the atoms at its second boundary, 13.4 Å away. The perfect crystal's cell has 96 sites, and meshes that are about as dense. A learned potential proposed the defect's forms and the hops between them, some of several atoms at once, within about 4.5 Å of the boundary. An optimiser of ours then relaxed on r²SCAN's forces the forms that might be lowest, and the forms and saddles of the lowest routes, aiming at 0.03 eV/Å, on 4 k-points and with a Gaussian smearing of 0.25 eV. Those runs had no spin. Hops in which atoms pass from site to site in a ring round the cell, or that take an antisite about half its width from the rest of the defect, were left out. Each relaxed hop was traced from end to end, in steps that move no atom by more than about 1 Å, so a short one may have no points but its ends and its top. No frequencies were calculated. Each energy is a single point on 23 k-points, with a search for lower electronic states, extrapolated from a smearing of 0.15 eV. There the program solves a few k-points and interpolates to the rest, and the search's trials take a coarser mesh. The other methods are such single points on r²SCAN's deciding structures, on 23 k-points, scaled to their own volume of CuAl2: PBEsol (360 eV, lengths × 1.0011) and RPBE (360 eV, lengths × 1.0199). Lengths, charges and moments are r²SCAN's. A route is a chain of hops that carries the defect on without end, at least partly along the named direction, and its migration barrier is its highest point over that defect's lowest form. Forms with Al on the other element's site, beside an extra atom of that, were sought too, and a barrier counts from one if it's lowest. Hops to them weren't sought systematically, though any that turned up count, and that atom wasn't followed away. The clean boundary has the crystal's composition, and a strongly bound defect may mean that a real one doesn't. Each migration barrier counts from the lowest state in its own cell, so where the boundary binds the mover it can have a higher one than the crystal and still carry more.", "known_errors": "In random cases without a gap, a second search, twice as hard and on another potential, changed the easiest direction's value by 0.03 eV on average (2% of the mean value), and by over 0.1 eV in 4 of 32, and the other direction's by 0.02 eV on average (1% of the mean value), and by over 0.1 eV in 3 of 32. In tests, mostly of metals' grain boundaries, a new search in a cell of about twice the area changed the easiest direction's value by 0.15 eV on average (8% of the mean value), and by over 0.1 eV in 7 of 12, and the other direction's by 0.13 eV on average (6% of the mean value), and by over 0.1 eV in 3 of 11. One ordered boundary or interface at 0 K isn't a real one, which is more disordered and has many routes.", "lab_check": "Too few measurements could be compared to pass or fail our migration barriers in conducting compounds. The mean error of r²SCAN was 1.56 eV for 3 loosely measured activation energies of guests in films of TiN (205% of their size, with all of ours too high). Such measurements disagree widely, and a film may have open gaps between its grains.", "clean_boundary": {"method": "r²SCAN", "crystal": "θ phase", "sigma": 5, "disorientation_deg": 36.87, "energy_J_m2": 0.273, "excess_volume_A": 0.07, "work_of_separation_J_m2": 2.49, "roomiest_hole_radius_A": 1.96, "roomiest_hole_radius_in_the_bulk_A": 1.85, "repeat_in_coincidence_cells": 1, "found_by": "A search of 829 trials on interatomic potentials, ranked by the learned PET-MAD, varied the grains' slide, the boundary's number of atoms and its repeat, at the crystal's composition. r²SCAN relaxed the lowest candidates, and this is the lowest of those that ended soundly, or the simplest that ties with it."}, "doubts": ["Some of these results are doubtful; see the notes after them."], "in_the_perfect_crystal": [{"defect": "the Al interstitial", "searched": {"PET-MAD": {"starts": 116, "forms": 3, "paths": 292}, "r²SCAN": {"forms": 4, "paths": 1, "further_tops_looked_at": 4}}, "forms": [{"form": "A", "antisites": ["Al on Cu"], "atoms_between_sites": ["Cu"], "Al_atom_farthest_off_a_site": {"neighbours_A": {"Cu": [2.37, 2.39, 2.44], "Al": [2.65, 2.68, 2.69, 2.7, 2.71, 2.71, 2.74, 2.85]}, "next_atom_beyond_those_A": 4.1, "Voronoi_volume_A3": 13.2, "from_the_nearest_Al_site_A": 2.45}, "host_atoms_well_off_their_sites": 2, "over_the_lowest_form_eV": {"r²SCAN": 0.0}}, {"form": "B", "antisites": ["Al on Cu"], "atoms_between_sites": ["Cu"], "Al_atom_farthest_off_a_site": {"neighbours_A": {"Cu": [2.37, 2.4], "Al": [2.59, 2.64, 2.66, 2.66, 2.66, 2.68, 2.69, 2.69]}, "next_atom_beyond_those_A": 3.66, "Voronoi_volume_A3": 13.4, "from_the_nearest_Al_site_A": 2.54}, "host_atoms_well_off_their_sites": 2, "over_the_lowest_form_eV": {"r²SCAN": 0.32}}, {"form": "C", "antisites": ["Al on Cu"], "atoms_between_sites": ["Cu"], "Al_atom_farthest_off_a_site": {"neighbours_A": {"Cu": [2.37, 2.38], "Al": [2.65, 2.65, 2.66, 2.66, 2.67, 2.67, 2.68, 2.68]}, "next_atom_beyond_those_A": 4.15, "Voronoi_volume_A3": 13.3, "from_the_nearest_Al_site_A": 2.53}, "host_atoms_well_off_their_sites": 2, "over_the_lowest_form_eV": {"r²SCAN": 0.34}}, {"form": "D", "atoms_between_sites": ["Al", "Al", "Al"], "Al_atom_farthest_off_a_site": {"neighbours_A": {"Al": [2.42, 2.42, 2.47, 2.65, 2.65], "Cu": [2.63, 2.63, 2.63, 2.63]}, "next_atom_beyond_those_A": 3.32, "Voronoi_volume_A3": 14.3, "from_the_nearest_Al_site_A": 1.67}, "host_atoms_well_off_their_sites": 1, "over_the_lowest_form_eV": {"r²SCAN": 0.69}}], "main_hops": [{"hop": 1, "between_forms": ["D", "D"], "atoms_that_move_A": [["Al", 1.26], ["Al", 1.12]], "Al_at_the_top": {"neighbours_A": {"Al": [2.44, 2.46, 2.66, 2.71, 2.71], "Cu": [2.66, 2.66]}, "next_atom_beyond_those_A": 3.01, "Voronoi_volume_A3": 15.6}, "top_over_its_two_ends_eV": {"r²SCAN": [0.2, 0.2]}, "top_over_the_lowest_form_eV": {"r²SCAN": 0.89}}], "lowest_route_in_any_direction": {"hops_in_a_repeat": 2, "repeat_A": 6.0, "highest_hop": 1, "migration_barrier_eV": {"r²SCAN": 0.89, "PBEsol": 0.87, "RPBE": 0.72}}}], "at_the_boundary": [{"defect": "the Al interstitial", "searched": {"PET-MAD": {"starts": 360, "forms": 17, "paths": 96}, "r²SCAN": {"forms": 9, "paths": 3}}, "forms": [{"form": "A", "atoms_between_sites": ["Al", "Al"], "Al_atom_farthest_off_a_site": {"height_A": 1.26, "neighbours_A": {"Cu": [2.48, 2.49], "Al": [2.5, 2.6, 2.64, 2.72, 2.73, 2.83, 2.83, 3.03, 3.04]}, "next_atom_beyond_those_A": 3.38, "Voronoi_volume_A3": 14.5, "from_the_nearest_Al_site_A": 1.3}, "host_atoms_well_off_their_sites": 2, "over_the_lowest_form_eV": {"r²SCAN": 0.0}}, {"form": "B", "antisites": ["Al on Cu"], "atoms_between_sites": ["Cu"], "Al_atom_farthest_off_a_site": {"height_A": 1.85, "neighbours_A": {"Cu": [2.32, 2.42, 2.51], "Al": [2.63, 2.69, 2.69, 2.72, 2.74, 2.77, 2.79, 3.03]}, "next_atom_beyond_those_A": 3.77, "Voronoi_volume_A3": 13.9, "from_the_nearest_Al_site_A": 2.28}, "host_atoms_well_off_their_sites": 2, "over_the_lowest_form_eV": {"r²SCAN": 0.11}}, {"form": "C", "antisites": ["Al on Cu"], "atoms_between_sites": ["Al", "Cu"], "Al_atom_farthest_off_a_site": {"height_A": 1.92, "neighbours_A": {"Cu": [2.33, 2.44, 2.57], "Al": [2.59, 2.68, 2.7, 2.7, 2.71, 2.71, 2.77]}, "next_atom_beyond_those_A": 3.46, "Voronoi_volume_A3": 13.9, "from_the_nearest_Al_site_A": 2.4}, "host_atoms_well_off_their_sites": 2, "over_the_lowest_form_eV": {"r²SCAN": 0.15}}, {"form": "D", "antisites": ["Al on Cu"], "atoms_between_sites": ["Cu"], "Al_atom_farthest_off_a_site": {"height_A": 0.0, "neighbours_A": {"Cu": [2.37, 2.37, 2.49], "Al": [2.69, 2.71, 2.71, 2.72, 2.74, 2.74, 2.78, 2.79]}, "next_atom_beyond_those_A": 4.0, "Voronoi_volume_A3": 13.6, "from_the_nearest_Al_site_A": 2.39}, "host_atoms_well_off_their_sites": 2, "over_the_lowest_form_eV": {"r²SCAN": 0.17}}, {"form": "E", "antisites": ["Al on Cu"], "atoms_between_sites": ["Al", "Cu"], "Al_atom_farthest_off_a_site": {"height_A": 0.01, "neighbours_A": {"Cu": [2.35, 2.37], "Al": [2.67, 2.67, 2.67, 2.68, 2.73, 2.75, 2.76, 2.77]}, "next_atom_beyond_those_A": 4.1, "Voronoi_volume_A3": 14.0, "from_the_nearest_Al_site_A": 2.5}, "host_atoms_well_off_their_sites": 3, "over_the_lowest_form_eV": {"r²SCAN": 0.19}}, {"form": "F", "atoms_between_sites": ["Al", "Al"], "Al_atom_farthest_off_a_site": {"height_A": 1.23, "neighbours_A": {"Cu": [2.4, 2.41, 2.53, 2.54], "Al": [2.46, 2.53, 2.56, 2.69, 2.7]}, "next_atom_beyond_those_A": 3.17, "Voronoi_volume_A3": 13.6, "from_the_nearest_Al_site_A": 1.33}, "host_atoms_well_off_their_sites": 2, "over_the_lowest_form_eV": {"r²SCAN": 0.87}}, {"form": "G", "atoms_between_sites": ["Al", "Al"], "Al_atom_farthest_off_a_site": {"height_A": 0.0, "neighbours_A": {"Al": [2.49, 2.49, 2.52, 2.62, 2.63], "Cu": [2.54, 2.56, 2.56, 2.57, 2.57, 2.57]}, "next_atom_beyond_those_A": 3.96, "Voronoi_volume_A3": 12.2, "from_the_nearest_Al_site_A": 1.76}, "host_atoms_well_off_their_sites": 1, "over_the_lowest_form_eV": {"r²SCAN": 0.9}}], "main_hops": [{"hop": 1, "between_forms": ["A", "A"], "atoms_that_move_A": [["Al", 2.57], ["Al", 2.57], ["Al", 1.31], ["Al", 1.31]], "Al_at_the_top": {"height_A": 1.73, "neighbours_A": {"Cu": [2.39, 2.53], "Al": [2.55, 2.57, 2.63, 2.64, 2.7, 2.74]}, "next_atom_beyond_those_A": 3.14, "Voronoi_volume_A3": 15.1}, "top_over_its_two_ends_eV": {"r²SCAN": [1.11, 1.11]}, "top_over_the_lowest_form_eV": {"r²SCAN": 1.11}}, {"hop": 2, "between_forms": ["A", "G"], "atoms_that_move_A": [["Al", 2.78], ["Al", 1.97], ["Al", 1.3]], "Al_at_the_top": {"height_A": 0.3, "neighbours_A": {"Cu": [2.39, 2.64], "Al": [2.46, 2.55, 2.61, 2.66, 2.82]}, "next_atom_beyond_those_A": 3.1, "Voronoi_volume_A3": 15.7}, "top_over_its_two_ends_eV": {"r²SCAN": [1.31, 0.42]}, "top_over_the_lowest_form_eV": {"r²SCAN": 1.31}}, {"hop": 3, "between_forms": ["A", "G"], "atoms_that_move_A": [["Al", 2.59], ["Al", 2.18], ["Al", 1.88], ["Al", 1.28]], "Al_at_the_top": {"height_A": 2.21, "neighbours_A": {"Al": [2.49, 2.59, 2.61, 2.65, 2.65], "Cu": [2.54, 2.55, 2.73, 2.75]}, "next_atom_beyond_those_A": 3.38, "Voronoi_volume_A3": 15.3}, "top_over_its_two_ends_eV": {"r²SCAN": [1.38, 0.48]}, "top_over_the_lowest_form_eV": {"r²SCAN": 1.38}}], "lowest_route_along_[001]": {"hops_in_a_repeat": 1, "repeat_A": {"[001]": 4.8, "[1-30]": 0.0}, "highest_hop": 1, "migration_barrier_eV": {"r²SCAN": 1.11, "PBEsol": 1.04, "RPBE": 0.87}}, "lowest_route_along_[1-30]": {"hops_in_a_repeat": 2, "repeat_A": {"[001]": 2.4, "[1-30]": 9.49}, "highest_hop": 3, "migration_barrier_eV": {"r²SCAN": 1.38, "PBEsol": 1.39, "RPBE": 1.14}}}], "result": {"in the perfect crystal": {"migration_barrier_eV": {"r²SCAN": 0.89, "PBEsol": 0.87, "RPBE": 0.72}}, "along [001]": {"migration_barrier_eV": {"r²SCAN": 1.11, "PBEsol": 1.04, "RPBE": 0.87}}, "along [1-30]": {"migration_barrier_eV": {"r²SCAN": 1.38, "PBEsol": 1.39, "RPBE": 1.14}}, "segregation_energy_eV_negative_if_bound": {"r²SCAN": -1.05, "PBEsol": -0.98, "RPBE": -0.87}, "easiest_top_over_the_lowest_state_in_the_perfect_crystal_eV": {"r²SCAN": 0.06, "PBEsol": 0.06, "RPBE": 0.0}, "easiest_direction_less_the_perfect_crystal_eV": {"r²SCAN": 0.22, "PBEsol": 0.16, "RPBE": 0.15}, "agreement": "The methods agree on the sign. In r²SCAN, PBEsol and RPBE the migration barrier is higher along the boundary. They span 0.07 eV, or 32% of the largest.", "with_the_segregation_energy_counted": {"about": "That difference plus the segregation energy is the change in the activation energy of the flux that this defect carries, while it's dilute and in equilibrium with the perfect crystal. A strongly bound one soon fills its sites, and then gains less. Another defect may carry more.", "easiest_direction_less_the_perfect_crystal_eV": {"r²SCAN": -0.84, "PBEsol": -0.82, "RPBE": -0.72}, "agreement": "The methods agree on the sign. In r²SCAN, PBEsol and RPBE that flux has a lower activation energy along the boundary. They span 0.12 eV, or 14% of the largest."}, "log10_rates": {"about": "The common logarithm of (kT/h) exp(−E/kT), per second, with that migration barrier as E. The prefactor is assumed, and entropies and correlation are left out, so it may be off by a few powers of ten. It's for a defect that is already there.", "at_100_C": {"easiest direction": {"r²SCAN": -2.1, "PBEsol": -1.2, "RPBE": 1.1, "spread": 3.2}, "perfect crystal": {"r²SCAN": 0.9, "PBEsol": 1.1, "RPBE": 3.2, "spread": 2.3}}, "at_400_C": {"easiest direction": {"r²SCAN": 4.8, "PBEsol": 5.4, "RPBE": 6.6, "spread": 1.8}, "perfect crystal": {"r²SCAN": 6.5, "PBEsol": 6.6, "RPBE": 7.8, "spread": 1.3}}}}, "structures": {"of": "the Al interstitial, at the boundary, relaxed in r²SCAN", "cell_A": [[9.5995, 0.0, 0.0], [-2.3999, 9.4891, 0.0], [0.0, 0.0, 26.7024]], "boundary_at_z_A": 13.35, "symbols": "Cu Cu Cu Cu Cu Cu Cu Cu Cu Cu Cu Cu Al Al Al Al Al Al Al Al Al Al Al Al Al Al Al Al Cu Cu Cu Cu Cu Cu Cu Cu Cu Cu Cu Cu Cu Cu Cu Cu Cu Cu Cu Cu Cu Cu Cu Cu Cu Cu Cu Cu Cu Cu Cu Cu Cu Cu Cu Cu Cu Cu Cu Cu Cu Cu Cu Cu Al Al Al Al Al Al Al Al Al Al Al Al Al Al Al Al Al Al Al Al Al Al Al Al Al Al Al Al Al Al Al Al Al Al Al Al Al Al Al Al Al Al Al Al Al Al Al Al Al Al Al Al Al Al Al Al Al Al Al Al Al Al Al Al Al Al Al Al Al Al Al Al Al Al Al Al Al Al Al Al Al Al Al Al Al Al Al Al Al Al Al Al Al Al Al Al Al", "lowest_form_A": [[1.2, 1.06, 0.0], [3.6, 1.06, 0.0], [5.97, 4.74, 1.99], [3.63, 4.74, 1.99], [3.63, 4.74, 24.72], [5.97, 4.74, 24.72], [6.0, 1.06, 0.0], [8.4, 1.06, 0.0], [10.77, 4.74, 1.99], [8.43, 4.74, 1.99], [8.43, 4.74, 24.72], [10.77, 4.74, 24.72], [4.8, 6.38, 0.0], [4.8, 3.39, 0.0], [2.4, 5.23, 0.0], [2.4, 8.3, 0.0], [4.8, 8.8, 1.51], [2.4, 2.55, 1.64], [2.4, 2.55, 25.06], [4.8, 8.8, 25.19], [9.6, 6.38, 0.0], [9.6, 3.39, 0.0], [7.2, 5.23, 0.0], [7.2, 8.3, 0.0], [9.6, 8.8, 1.51], [7.2, 2.55, 1.64], [7.2, 2.55, 25.06], [9.6, 8.8, 25.19], [5.99, 8.56, 3.78], [3.6, 8.56, 3.78], [1.2, 2.83, 5.72], [3.59, 2.83, 5.72], [3.58, 6.65, 7.6], [5.98, 6.67, 7.57], [3.57, 0.91, 9.54], [1.19, 0.92, 9.55], [3.55, 4.71, 11.43], [1.19, 4.73, 11.43], [6.0, 8.31, 13.35], [3.54, 8.33, 13.35], [1.19, 4.73, 15.28], [3.55, 4.71, 15.27], [1.19, 0.92, 17.16], [3.57, 0.92, 17.16], [5.98, 6.67, 19.13], [3.58, 6.65, 19.1], [3.59, 2.83, 20.98], [1.2, 2.83, 20.98], [3.6, 8.56, 22.92], [6.0, 8.56, 22.93], [10.79, 8.56, 3.78], [8.4, 8.56, 3.78], [5.99, 2.83, 5.71], [8.4, 2.83, 5.71], [8.39, 6.67, 7.57], [10.78, 6.65, 7.6], [8.38, 0.92, 9.53], [5.98, 0.91, 9.52], [8.37, 4.8, 11.27], [5.98, 4.78, 11.27], [10.77, 8.46, 13.35], [8.38, 8.44, 13.35], [5.98, 4.78, 15.44], [8.37, 4.8, 15.44], [5.98, 0.91, 17.18], [8.38, 0.92, 17.17], [10.78, 6.65, 19.1], [8.39, 6.67, 19.13], [8.4, 2.83, 20.99], [5.99, 2.83, 20.99], [8.4, 8.56, 22.92], [10.79, 8.56, 22.92], [4.8, 0.73, 2.24], [2.4, 6.95, 2.27], [4.79, 3.11, 3.5], [4.8, 6.31, 3.6], [2.4, 1.3, 4.07], [2.4, 4.5, 4.2], [2.39, 6.93, 5.37], [4.79, 0.59, 5.45], [4.77, 5.08, 5.98], [4.78, 8.28, 6.03], [2.39, 1.19, 7.28], [2.39, 4.41, 7.33], [2.38, 8.88, 7.86], [4.78, 2.54, 7.94], [4.76, 4.99, 9.1], [4.78, 8.16, 9.24], [2.38, 3.22, 9.71], [2.38, 6.33, 9.84], [4.7, 2.53, 11.0], [2.29, 8.71, 11.08], [4.75, 6.88, 11.68], [2.37, 0.74, 11.88], [2.37, 3.18, 13.35], [2.35, 6.09, 13.35], [4.97, 4.03, 13.35], [4.93, 1.16, 13.35], [2.37, 0.74, 14.83], [4.74, 6.88, 15.03], [2.29, 8.71, 15.63], [4.7, 2.54, 15.7], [2.38, 6.33, 16.87], [2.37, 3.22, 17.0], [4.78, 8.17, 17.46], [4.75, 4.99, 17.61], [4.78, 2.54, 18.76], [2.37, 8.88, 18.84], [2.39, 4.41, 19.37], [2.39, 1.19, 19.43], [4.79, 8.29, 20.68], [4.77, 5.08, 20.73], [4.8, 0.59, 21.25], [2.39, 6.93, 21.34], [2.4, 4.5, 22.5], [2.4, 1.3, 22.63], [4.8, 6.31, 23.1], [4.79, 3.11, 23.2], [2.4, 6.94, 24.44], [4.8, 0.73, 24.46], [9.6, 0.73, 2.24], [7.2, 6.95, 2.27], [9.6, 3.11, 3.5], [9.6, 6.31, 3.6], [7.2, 1.3, 4.07], [7.2, 4.49, 4.2], [7.19, 6.94, 5.35], [9.6, 0.6, 5.45], [9.61, 5.08, 5.98], [9.6, 8.29, 6.04], [7.19, 1.19, 7.26], [7.19, 4.48, 7.21], [7.19, 8.89, 7.86], [9.6, 2.54, 7.94], [9.6, 5.0, 9.1], [9.58, 8.17, 9.25], [7.18, 3.24, 9.5], [7.18, 6.39, 9.76], [9.66, 2.54, 11.01], [7.26, 8.71, 11.08], [9.59, 6.94, 11.72], [7.18, 0.21, 11.67], [7.18, 2.77, 14.61], [7.18, 6.02, 13.35], [9.37, 4.06, 13.36], [9.42, 1.15, 13.36], [7.18, 0.21, 15.03], [9.59, 6.94, 14.99], [7.26, 8.72, 15.63], [9.66, 2.54, 15.69], [7.18, 6.39, 16.95], [7.17, 3.24, 17.21], [9.58, 8.17, 17.46], [9.6, 5.0, 17.6], [9.6, 2.54, 18.76], [7.19, 8.89, 18.84], [7.19, 4.48, 19.5], [7.19, 1.19, 19.44], [9.6, 8.29, 20.67], [9.61, 5.08, 20.73], [9.6, 0.6, 21.26], [7.19, 6.94, 21.36], [7.2, 4.49, 22.5], [7.19, 1.3, 22.64], [9.6, 6.31, 23.1], [9.6, 3.11, 23.2], [7.2, 6.94, 24.44], [9.6, 0.73, 24.46], [-2.41, 2.77, 12.1]], "top_of_the_easiest_route_A": [[1.2, 1.06, 0.0], [3.6, 1.06, 0.0], [5.97, 4.74, 1.99], [3.63, 4.74, 1.99], [3.63, 4.74, 24.72], [5.97, 4.74, 24.72], [6.0, 1.06, 0.0], [8.4, 1.06, 0.0], [10.77, 4.74, 1.99], [8.43, 4.74, 1.99], [8.43, 4.74, 24.72], [10.77, 4.74, 24.72], [4.8, 6.38, 0.0], [4.8, 3.39, 0.0], [2.4, 5.23, 0.0], [2.4, 8.3, 0.0], [4.8, 8.8, 1.51], [2.4, 2.55, 1.64], [2.4, 2.55, 25.06], [4.8, 8.8, 25.19], [9.6, 6.38, 0.0], [9.6, 3.39, 0.0], [7.2, 5.23, 0.0], [7.2, 8.3, 0.0], [9.6, 8.8, 1.51], [7.2, 2.55, 1.64], [7.2, 2.55, 25.06], [9.6, 8.8, 25.19], [5.99, 8.54, 3.78], [3.6, 8.54, 3.77], [1.19, 2.79, 5.7], [3.59, 2.79, 5.7], [3.58, 6.59, 7.57], [5.98, 6.59, 7.58], [3.58, 0.84, 9.48], [1.18, 0.85, 9.49], [3.56, 4.69, 11.33], [1.19, 4.68, 11.36], [5.99, 8.34, 13.28], [3.55, 8.34, 13.29], [1.2, 4.73, 15.39], [3.56, 4.93, 15.46], [1.18, 0.94, 17.16], [3.57, 1.02, 17.08], [5.98, 6.74, 19.15], [3.58, 6.76, 19.14], [3.6, 2.86, 20.98], [1.2, 2.86, 20.99], [3.6, 8.59, 22.93], [6.0, 8.59, 22.94], [10.79, 8.54, 3.77], [8.4, 8.54, 3.77], [5.99, 2.79, 5.7], [8.39, 2.79, 5.71], [8.38, 6.59, 7.58], [10.78, 6.58, 7.58], [8.38, 0.85, 9.48], [5.98, 0.85, 9.48], [8.36, 4.68, 11.36], [5.99, 4.7, 11.33], [10.78, 8.31, 13.31], [8.35, 8.31, 13.3], [5.98, 4.95, 15.46], [8.33, 4.72, 15.38], [5.98, 1.04, 17.07], [8.38, 0.95, 17.16], [10.78, 6.74, 19.14], [8.39, 6.72, 19.15], [8.39, 2.86, 20.99], [5.99, 2.86, 20.99], [8.4, 8.59, 22.93], [10.8, 8.59, 22.92], [4.8, 0.72, 2.24], [2.4, 6.94, 2.26], [4.8, 3.1, 3.5], [4.8, 6.29, 3.61], [2.4, 1.28, 4.06], [2.4, 4.46, 4.2], [2.39, 6.9, 5.35], [4.79, 0.56, 5.44], [4.79, 5.03, 5.97], [4.79, 8.23, 6.02], [2.39, 1.14, 7.24], [2.39, 4.35, 7.32], [2.38, 8.81, 7.83], [4.78, 2.5, 7.93], [4.78, 4.93, 9.1], [4.78, 8.11, 9.2], [2.38, 3.11, 9.68], [2.38, 6.28, 9.78], [4.78, 2.48, 11.0], [2.37, 8.64, 11.02], [4.77, 6.88, 11.64], [2.37, 0.41, 11.7], [2.38, 2.89, 12.7], [2.35, 6.0, 13.36], [4.77, 4.3, 13.4], [4.76, 1.08, 13.26], [2.3, 0.32, 14.88], [4.76, 7.0, 15.01], [2.37, 8.73, 15.6], [3.46, 2.58, 15.08], [2.33, 6.44, 16.95], [2.27, 3.32, 17.23], [4.78, 8.25, 17.48], [4.77, 5.07, 17.67], [4.78, 2.6, 18.73], [2.37, 8.98, 18.77], [2.39, 4.54, 19.51], [2.4, 1.24, 19.41], [4.8, 8.36, 20.69], [4.78, 5.13, 20.74], [4.79, 0.62, 21.23], [2.39, 6.97, 21.36], [2.4, 4.52, 22.5], [2.4, 1.33, 22.63], [4.8, 6.33, 23.11], [4.8, 3.13, 23.19], [2.4, 6.96, 24.43], [4.8, 0.74, 24.47], [9.6, 0.72, 2.24], [7.2, 6.94, 2.26], [9.6, 3.1, 3.5], [9.6, 6.29, 3.61], [7.2, 1.28, 4.06], [7.2, 4.46, 4.2], [7.19, 6.9, 5.35], [9.59, 0.56, 5.44], [9.59, 5.03, 5.97], [9.59, 8.23, 6.03], [7.18, 1.14, 7.24], [7.19, 4.35, 7.32], [7.18, 8.82, 7.84], [9.59, 2.49, 7.93], [9.58, 4.92, 9.11], [9.58, 8.1, 9.22], [7.18, 3.12, 9.69], [7.18, 6.29, 9.79], [9.57, 2.46, 11.0], [7.17, 8.66, 11.03], [9.58, 6.86, 11.65], [7.17, 0.44, 11.69], [6.09, 2.59, 15.08], [7.18, 6.0, 13.36], [9.57, 4.05, 13.39], [9.59, 1.1, 13.34], [7.26, 0.34, 14.88], [9.57, 6.88, 15.01], [7.17, 8.69, 15.63], [9.58, 2.52, 15.66], [7.22, 6.41, 16.98], [7.27, 3.33, 17.23], [9.58, 8.21, 17.44], [9.58, 5.04, 17.63], [9.59, 2.56, 18.78], [7.19, 8.94, 18.84], [7.18, 4.54, 19.52], [7.16, 1.24, 19.4], [9.59, 8.35, 20.69], [9.59, 5.12, 20.75], [9.6, 0.63, 21.26], [7.19, 6.98, 21.37], [7.2, 4.52, 22.51], [7.19, 1.33, 22.63], [9.6, 6.33, 23.12], [9.6, 3.13, 23.2], [7.2, 6.95, 24.44], [9.6, 0.74, 24.47], [-2.42, 2.9, 12.7]]}, "notes_on_the_results": {"doubts": ["For the Al interstitial, at the boundary: its highest hop along [001] moves 4 atoms at once, by 7.8 Å in all, in a cell only 9.6 Å wide, so its barrier may depend on that width.", "For the Al interstitial, at the boundary: its highest hop along [1-30] moves 4 atoms at once, by 7.9 Å in all, in a cell only 9.6 Å wide, so its barrier may depend on that width.", "For the Al interstitial, in the perfect crystal: its lowest form has an atom on another element's site, and might come apart."]}, "run_times": ["search for forms and paths on the learned potential PET-MAD (169 atoms): 2,932 s on 16 vCPUs (AMD EPYC).", "r²SCAN relaxations of forms, paths and saddles in the DFT code, 14 runs (97 to 169 atoms): 126 to 1,358 s each on 8 vCPUs (AMD EPYC, Intel Xeon).", "search for forms and paths on the learned potential PET-MAD, 6 runs (97 to 169 atoms): 2 to 1,956 s each on 8 vCPUs (AMD EPYC, Intel Xeon).", "r²SCAN single point, with a search for lower electronic states, in the DFT code, 11 runs (168 to 169 atoms): 29 to 45 s each on one H100.", "PBEsol stresses of the perfect crystal, for its lattice, in the DFT code (6 atoms): 51 s on 16 vCPUs (AMD EPYC).", "PBEsol single point, with a search for lower electronic states, in the DFT code, 4 runs (168 to 169 atoms): 17 to 26 s each on one H100.", "RPBE stresses of the perfect crystal, for its lattice, in the DFT code (6 atoms): 49 s on 16 vCPUs (AMD EPYC).", "RPBE single point, with a search for lower electronic states, in the DFT code, 4 runs (168 to 169 atoms): 18 to 23 s each on one H100.", "r²SCAN single point, with a search for lower electronic states, in the DFT code, 6 runs (96 to 97 atoms): 247 to 545 s each on 8 vCPUs (AMD EPYC, Intel Xeon).", "PBEsol single point, with a search for lower electronic states, in the DFT code, 3 runs (96 to 97 atoms): 120 to 223 s each on 8 vCPUs (AMD EPYC, Intel Xeon).", "RPBE single point, with a search for lower electronic states, in the DFT code, 3 runs (96 to 97 atoms): 129 to 224 s each on 8 vCPUs (AMD EPYC)."]}